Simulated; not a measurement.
{"series": "Pairs of B on a site of Be with a defect on a site of Be in wurtzite BeO, at the charge +1", "what_changes": "the partner", "about": "These values are gathered from the members' own records, and the series may have further members that aren't given here. A pair of members is compared in the methods that have both. The methods disagree on it if two put it in opposite orders, each by more than any stated margin, and it's otherwise too close to tell if one is within that margin. Signs are counted likewise. A percentage is null where the mean size is within the margin. Agreement between methods doesn't show that they're right.", "quantities": [{"quantity": "the relaxation volume with the Fermi level tied to the conduction band's edge, in Å³", "methods_and_checks": ["Plane-wave PAW DFT, from supercells' stresses, with each method on its own lattice. Against measurements, and as a share of their mean size, HSE06 missed the volumes of 12 dopants in Si, Ge, GaAs and diamond by 20% on average, the pressure shifts of 16 levels in Si, Ge, GaAs and InP by 19%, and the traceless dipoles of 6 defects in Si and diamond by 26%, with every clear sign right. Most of those levels' shifts are largely the band's own. No other host was checked, and so no oxide or nitride."], "members": [{"member": "Li on a site of Be", "HSE06": 10.9, "DD-r²SCAN": 11.1, "HSEsol": 10.6}, {"member": "a vacancy of Be", "HSE06": 7.9, "DD-r²SCAN": 8.6, "r²SCAN": 7.3}], "agreement": {"margin": 0.7, "all methods": {"on_each_member's_sign": {"agree": 2, "disagree": 0}, "on_each_pair's_order": {"agree": 1, "disagree": 0}}, "DD-r²SCAN against HSE06": {"on_each_member's_sign": {"agree": 2, "disagree": 0}, "on_each_pair's_order": {"agree": 1, "disagree": 0}, "mean_difference": 0.45, "mean_absolute_difference_as_percent_of_the_mean_size": 4.8, "mean_absolute_difference_in_changes_between_members_as_percent_of_their_mean_size": 16.7}}}]}